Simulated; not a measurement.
{"reaction": "Rh(C2H4)2Cp + CH3SH → Rh(C2H4)2(CH3S) + CpH", "what": "Protolysis in the gas: the CH3S of CH3SH takes the place of Cp on Rh, and that leaves with its H.", "abbreviations": {"CpH": "cyclopentadiene, C5H6", "Cp": "cyclopentadienyl, C5H5"}, "about": "One reaction of two uncharged molecules in the gas. The first is a precursor for atomic layer or chemical vapour deposition, a fragment of one or the product of its earlier exchanges, and the other a co-reactant, etchant, by-product or radical that it may meet. Such reactions run where doses overlap, and are only analogues of those on a surface. The reaction was listed by rule, so the same pair may react faster in another way, and its molecules may never have been made. Each is taken as a monomer, though some, such as BH3 and many of Al's, dimerise. Formulas show which atoms are joined, and no multiple bonds.", "method": {"program": "PySCF 2.15.1, in Gaussian basis sets with density fitting. Elements beyond Kr have scalar-relativistic core potentials, and lighter ones no relativity.", "search": "The learned potential OrbMol-v2 searched each molecule's shapes, conformers and spins. It sought the path from random guesses with the bonds half made, and by drawing the free molecules together, and followed each saddle down on both sides. Isomers of one complex are taken to interconvert freely.", "structures": "The lowest few forms of each molecule and the lowest path's saddles were relaxed in ωB97X-D3(BJ), in def2-TZVP with def2-SVP on C and H. So were that path's intermediates, and the reactants' complex and the deepest one where the potential binds them by over 34 kJ/mol, in one whole spin. That functional also gave the harmonic vibrations (by finite differences), the dipoles, the Mayer bond orders and the Hirshfeld charges, whose free atoms are spherical, spin-restricted Hartree–Fock ones.", "energies": "Single points on those structures in def2-TZVPD, with no counterpoise correction. ωB97M-V is the main method, and each molecule has the spin that is lowest in it. Open shells are unrestricted, and so is a singlet saddle, pair's complex or molecule with a partly filled d shell, where ωB97X-D3(BJ) finds that lower. Those states were tested for stability only in that functional, from which the others start. The d⁰ molecules of Cr, Ru and Os were tested too, unless a doubt says otherwise, but are taken as open shells only where all four functionals prefer that by 8 kJ/mol or more, since exact exchange favours it. Other singlet molecules are restricted and untested. r²SCAN has no exact exchange, and usually puts barriers too low. Spin–orbit coupling is left out, but for the levels of free O, OH and halogen atoms, which are from separate first-order PBE0 runs in our DFT code.", "thermal_terms": "Ideal gases at 1 bar, of rigid rotors with unscaled harmonic vibrations, each in one conformer. The entropy of modes under about 100 cm⁻¹ is damped by Grimme's formula. All the methods share these terms.", "rates": "Transition-state theory from the free reactants over each saddle, with Eckart's tunnelling. That is in series with their meeting, as hard spheres 5 Å across, and with the products' parting, by detailed balance with such a meeting (or for a single product, with its falling apart at kT/h). They're forward rates, in the limit of high pressure, with any complex in a steady state. An error of 10 kJ/mol changes one eightfold at 300 °C. The shared entropies' error can be tenfold too, and isn't in the spread."}, "known_errors": ["Against measurements on small molecules, ωB97M-V missed three of our five marks. Its reaction enthalpies are off by 7 kJ/mol on average (8%) in 27 cases with no transition metal, which passed, and by 20 (24%) in 14 with one, which missed. Its 16 rates of abstraction are off threefold on average, which passed. Its 12 other rates are off twentyfold, and their changes between like cases by 106%, which missed. The worst are its only two of transition metals: Ti(NMe2)4 with NH3 is ten million times too slow, for no known reason, and Fe(CO)4 with H2, which changes spin, 20,000 times too fast. Its 20 activation energies are off by 7 kJ/mol (42%), which missed. In that order CCSD(T), which lacks that Ti case, is off by 6%, 16%, elevenfold, eightfold and 21%. Four more cases have no calculated rate. Nearly all the rates are of silanes and germanes, and none is of Mo, W, Ru, Rh or Ir, nor of an exchange between centres, a silylation, an addition to an oxo or a transfer of O.", "In 47 random cases with a rate, most of them small, a separate search from other random starts gave one over ten times higher in 1 (2%), by 300,000 times, and over ten times lower in 2.", "DFT refines only the potential's lowest saddle for a stage, unless that fails. "], "molecules": {"Rh(C2H4)2Cp": {"spin": "singlet", "reacting_bonds": ["Rh–C 2.20 Å, order 0.46; summed over that group's 5 donor atoms, 1.83"], "charges_e": ["Rh +0.37"], "dipole_D": 0.59, "symmetry_number": 1}, "CH3SH": {"spin": "singlet", "reacting_bonds": ["H–S 1.34 Å, order 0.98"], "dipole_D": 1.59, "symmetry_number": 1}, "Rh(C2H4)2(CH3S)": {"spin": "singlet", "reacting_bonds": ["Rh–S 2.24 Å, order 0.86"], "charges_e": ["Rh +0.28"], "dipole_D": 2.53, "symmetry_number": 1}, "CpH": {"spin": "singlet", "reacting_bonds": ["H–C 1.11 Å, order 0.92"], "dipole_D": 0.49, "symmetry_number": 2}}, "reaction_enthalpy_at_298_K_kJ_mol": {"ωB97M-V": 118.3, "PW6B95-D3(BJ)": 112.5, "PBE0-D3(BJ)": 111.3, "r²SCAN-D4": 108.0, "range": "10.3 kJ/mol, 9% of their mean size", "signs": "agree"}, "of_which_zero_point_kJ_mol": 0.5, "reaction_entropy_at_298_K_J_mol_K": 8.0, "ωB97M-V_reaction_free_energy_at_1_bar_kJ_mol": {"100 °C": 115.4, "200 °C": 114.6, "300 °C": 113.9, "400 °C": 113.3}, "paths": [{"whole_spin": "singlet", "tries": 208, "path": "The lowest found. A lower one may exist.", "stages": [{"saddle_between": "the reactants' complex and the products' complex, by descents on the potential, whose saddle is like this one", "imaginary_mode_cm-1": "1035i", "enthalpy_over_the_free_reactants_at_298_K_kJ_mol": {"ωB97M-V": 109.6, "PW6B95-D3(BJ)": 98.3, "PBE0-D3(BJ)": 83.0, "r²SCAN-D4": 74.6, "range": "35.0 kJ/mol, 38% of their mean size", "signs": "agree"}, "of_which_zero_point_kJ_mol": -4.3, "entropy_at_298_K_J_mol_K": -172.2, "parting": ["Rh–C 2.35 Å, order 0.37; summed over that group's 5 donor atoms, 0.62", "H–S 1.68 Å, order 0.43"], "forming": ["Rh–S 2.34 Å, order 0.72", "H–C 1.35 Å, order 0.47"], "charge_on_the_first_reactants_atoms_e": 0.02, "structure_Å": "Rh 0.00 0.00 0.00; C -1.18 -1.75 -0.06; H -1.95 -1.64 -0.83; H -1.56 -2.02 0.93; C 0.14 -2.07 -0.43; H 0.79 -2.59 0.27; H 0.39 -2.20 -1.49; C 1.38 -0.40 1.62; H 2.09 0.43 1.63; H 1.84 -1.38 1.51; C 0.10 -0.26 2.15; H -0.45 -1.15 2.46; H -0.23 0.68 2.60; C -0.68 2.94 0.14; H -1.53 3.07 0.81; C -0.57 3.43 -1.14; H -1.34 3.99 -1.69; C 0.68 2.95 -1.72; H 1.17 3.39 -2.60; C 1.40 2.31 -0.65; H 2.43 1.94 -0.70; C 0.55 2.23 0.47; H 0.89 2.07 1.49; C -2.35 0.74 -2.27; H -2.71 0.70 -3.31; H -2.50 1.75 -1.86; H -2.93 0.02 -1.67; S -0.60 0.31 -2.24; H 0.11 1.83 -2.20"}], "lowest_complexes_found": [{"what": "the products' complex", "enthalpy_over_the_free_reactants_at_298_K_kJ_mol": {"ωB97M-V": 52.3, "PW6B95-D3(BJ)": 50.9, "PBE0-D3(BJ)": 45.9, "r²SCAN-D4": 40.9, "range": "11.4 kJ/mol, 24% of their mean size", "signs": "agree"}, "entropy_at_298_K_J_mol_K": -191.8, "parting": ["Rh–C 2.12 Å, order 0.72; summed over that group's 5 donor atoms, 2.38", "H–S 2.62 Å, order 0.00"], "forming": ["Rh–S 2.43 Å, order 0.85", "H–C 1.10 Å, order 0.95"], "charge_on_the_first_reactants_atoms_e": 0.25}]}], "rates": {"°C": [100, 200, 300, 400], "log10_rate_constant_cm3_per_molecule_and_s": {"ωB97M-V": [-30.8, -27.4, -25.1, -23.5], "PW6B95-D3(BJ)": [-29.2, -26.1, -24.1, -22.6], "PBE0-D3(BJ)": [-27.1, -24.4, -22.7, -21.4], "r²SCAN-D4": [-25.9, -23.5, -21.9, -20.8], "range": [4.9, 3.9, 3.2, 2.7]}, "ωB97M-V_log10_chance_per_collision": [-21.3, -18.0, -15.7, -14.2], "ωB97M-V_limited_at_300_°C_by": "a saddle", "ωB97M-V_tunnelling_factor_at_the_highest_saddle": [1.0, 1.0, 1.0, 1.0]}, "doubts": ["Some of these results are doubtful; see the notes after them."], "notes_on_the_results": {"doubts": ["On the potential the singlet saddle's descent towards the reactants stops in a strained form, about 64 kJ/mol over them. The way between the two wasn't sought, so the barrier may be higher."]}, "run_times": ["search over shapes, conformers and spins, with the learned potential OrbMol-v2, 4 runs (6 to 23 atoms): 18 to 139 s each on 4 vCPUs (AMD EPYC, Intel Xeon).", "ωB97X-D3(BJ) relaxations and vibrations, and single points in four functionals, in PySCF, 2 runs (18 to 23 atoms): 2,253 to 2,689 s each on 8 vCPUs (Intel Xeon).", "ωB97X-D3(BJ) relaxations and vibrations, and single points in four functionals, in PySCF, 2 runs (6 to 11 atoms): 39 to 154 s each on 4 vCPUs (AMD EPYC).", "search for a reaction's path, with the learned potential OrbMol-v2, 2 runs (29 atoms): 2,266 to 2,450 s each on 16 vCPUs (AMD EPYC).", "ωB97X-D3(BJ) saddle search and vibrations, and single points in four functionals, in PySCF (29 atoms): 4,012 s on 16 vCPUs (Intel Xeon).", "ωB97X-D3(BJ) relaxation of a complex, its vibrations, and single points in four functionals, in PySCF (29 atoms): 4,129 s on 16 vCPUs (AMD EPYC)."]}